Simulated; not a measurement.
{"formula": "FrLiCdO2", "space_group": "C2/m", "property": "effective masses", "method": {"name": "r²SCAN without spin–orbit coupling or phonons, as the bare bands' conductivity masses, averaged over each edge's carriers at 300 K", "program": "The DFT code and BoltzTraP2 26.3.1", "known_error": "In our tests against HSE06 with spin–orbit coupling, r²SCAN's mean masses were 8% off for the electrons of 12 semiconductors and 13% off for the holes of nine, which were mostly too light."}, "notes": ["A carrier's mass is the harmonic mean over directions.", "The distance to the next band is the least at one k-point, among the states within 0.1 eV of the edge.", "Coordinates of k are in the reciprocal axes of the conventional cell.", "The remaining notes are on the crystal's structure and ground state.", "Nearly all the compounds of Fr from which the hull is built are copies of like elements' compounds, so a missing competing phase is likelier than usual.", "The gap of an oxide of Zn, Cd, In or tetravalent Sn in r²SCAN is often half the real one."], "values": {"electron_mass_mₑ": 0.28, "electron_masses_by_direction_mₑ": {"along b": 0.24, "at 17° from the normal to the bc plane": 0.27, "at 17° from c": 0.39}, "electron_density_of_states_mass_mₑ": 0.28, "effective_density_of_conduction_states_at_300_K_per_cm3": 3.8e+18, "conduction_bottom_at": "Γ", "distance_to_the_next_conduction_band_eV": 1.63, "hole_mass_mₑ": 2.7, "hole_masses_by_direction_mₑ": {"along c": 1.6, "along b": 2.5, "normal to the bc plane": 9.9}, "hole_density_of_states_mass_mₑ": 4.4, "effective_density_of_valence_states_at_300_K_per_cm3": 2.3e+20, "valence_top_at": "near k = (0.67, 0, 0)", "distance_to_the_next_valence_band_eV": 0.0}, "structure": {"cell": {"a": 11.558, "b": 3.726, "c": 8.587, "beta": 101.35}, "sites": [["Fr", "4i", 0.1581, 0, 0.1476], ["Li", "4i", 0.1886, 0, 0.5432], ["Cd", "4i", 0.4524, 0, 0.3307], ["O", "4i", 0.1308, 0, 0.7653], ["O", "4i", 0.3605, 0, 0.5503]], "relaxed_in": "r²SCAN", "starting_structure": "a guess, made by putting other elements into another crystal's structure, with its cell estimated from like compounds, by learned potentials and a fit to DFT's volumes"}, "ground_state": {"method": "r²SCAN", "program": "dft", "energy_above_hull_meV_per_atom": 0, "magnetic_order": "none"}, "run_times": {"this_property": ["r²SCAN single point with band energies, 3 runs (10 atoms, 60 k-points): from 11 s (bands at 1 k-point) to 32 s (bands at 104 k-points) on 4 vCPUs (Intel Xeon), summing to 70 s.", "r²SCAN single point with band energies, 3 runs (10 atoms, 60 k-points): from 11 s to 22 s (both of those: bands at 320 k-points) on 16 vCPUs, summing to 52 s.", "BoltzTraP2, band interpolation and Boltzmann transport (10 atoms, 5 bands, 470 irreducible k-points): 9 s on 4 vCPUs (AMD EPYC).", "Together these used 19 vCPU-minutes."]}}